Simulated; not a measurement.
{"property": "local vibrational modes of a defect", "host": "β-Si₃N₄", "formula": "Si3N4", "defect": "B on a site of Si paired with Si on a site of N", "symbol": "B_Si–Si_N", "charge": "+2", "space_group_of_the_host": "P6_3/m", "series": ["Local modes of B on a site of Si paired with another defect, in β-Si₃N₄", "Local modes of B_Si–Si_N in β-Si₃N₄, by charge", "Local modes of B_Si–Si_N(+2) across hosts"], "method": "Every value is calculated by DFT, and not measured, in the plane-wave PAW program VASP 6.6.1, and is in the meta-GGA r²SCAN unless it's under another method's name. The cell has 84 sites, on the lattice of r²SCAN in our DFT code, with one mean-value k-point, a cutoff of 500 eV and the PAW files B_GW, N_GW_new and Si. Its charge has a uniform background, and its forces no correction for that. Each run began with a rough one in PBEsol, from neutral atoms, whose mismatch in charge can set off a BRMIX warning there. The form and spin that it starts from were the lowest at this charge in HSE06, in a search of many sites, shapes and spins in our DFT code, on an earlier build, in which this charge is stable for some Fermi levels. That leaves out states whose carrier spreads into the host's bands. Such a search misses a lower form in about 4% of cases. r²SCAN relaxed that start, and moved the light atom (B#1) by ±0.02 Å along three axes. The other force constants began as the perfect supercell's in r²SCAN, with guessed springs for new bonds. Those that a local mode needs were then calculated, by further moves along it, until at least 95% of it lay along calculated moves. That analysis is by our own code. To compare methods, the screened hybrid HSE06 and the GGAs PBEsol and RPBE were each set to relax the defect in that cell, and to move it there along the highest of those modes, up to three (only the highest of a degenerate set), allowing for a small change in their shape. All keep that one lattice. Each method's own would change its values. There is no dispersion term, spin–orbit coupling, temperature or zero-point expansion of the lattice.", "lab_check": "For modes of heavier atoms, r²SCAN passed a check against 45 measured lines in semiconductors, with none in an oxide. It found no mode for one. Its harmonic values of the rest were 2.0% off on average and 9% at worst, and its changes between defects in one host were 8% off, with the right sign in 269 of the 270 that were over 3%. HSE06 was about 2% off, and PBEsol and RPBE 3 to 4% too low. Over both H and heavier atoms, 45 isotope shifts were 4.6% off. Most of the measured lines were read in abstracts, reviews and tables, and no mode in a gap of the host's bands was among them.", "known_error": "In 95 defects in oxides, nitrides and other crystals with wide gaps, a cell of about twice this size changed local modes by 0.5% on average and 2.6% at most, but for one that relaxed otherwise. A 2×2×2 k-mesh changed those of about 120 defects by 0.2% on average and 3% at most. Harder PAW files at 950 eV changed 115 defects' modes by 0.5% on average and 7% at most. Moving every atom changed three defects' by at most 0.2%. A mode near a band's edge can count as local in one cell and not in another, and one can be missed if it's weakly localised, above all in a gap, or if it lies mostly on a displaced neighbour. Under 1,000 cm⁻¹ HSE06's values, which come from its forces, are now and then rough. ", "definitions": "A local mode here lies outside the perfect crystal's phonon bands (over 1% above their top, or in a gap and 2.5% clear of them), and has at least 30% of its kinetic energy on the light atoms and their neighbours. The defect's other atoms may have modes of their own, which are given apart, and only where they were calculated and lie over 2% above the bands. The point group is that of the atoms within about 3 Å of the defect, to 0.05 Å. Modes that it makes degenerate are given as one, at their mean, since the cell's shape and its k-points can split them, and can lower the point group too. Wavenumbers are harmonic unless they're called anharmonic, and are for each element's commonest isotope. Whether a mode shows in infrared absorption or Raman scattering isn't calculated. A light atom's force constants and own wavenumbers are with every other atom held, along its three principal axes, and aren't lines of a spectrum. Its quartiles are those of the wavenumbers among which its kinetic energy along that axis is shared once all atoms move. Inside the host's bands these are rough, since they rest mostly on the perfect crystal's force constants, and are no sharp lines. A small v is a vacancy.", "structure_in_r²SCAN": {"shape": "One Si lies 0.79 Å from a 3-fold site of N, with 2 N at 1.87 to 2.04 Å, 2 Si at 2.22 to 2.33 Å and 1 B at 2.34 Å. One B lies 0.77 Å from a 4-fold site of Si, with 3 N at 1.44 to 1.57 Å and 1 Si at 2.34 Å. Those two atoms are 2.34 Å apart.", "point_group": "C1", "atoms_Å": {"B#1": "0.000 0.000 0.000", "N#2": "-0.624 1.291 0.078", "N#3": "0.271 -0.747 -1.236", "N#4": "0.092 -0.823 1.333", "Si#5": "-1.843 -1.192 0.798", "N#6": "-2.179 -1.157 2.641"}, "largest_force_left_eV/Å": 0.01}, "electrons_in_r²SCAN": {"net_spin_μB": 0, "least_gap_within_one_spin_at_the_k_point_eV": 2.39, "energies_of_other_net_spins_above_it_unrelaxed_eV": {"2 μB": 2.05}}, "top_of_the_host's_phonon_bands_in_r²SCAN": "1121 cm⁻¹, from the force constants of a perfect cell of 168 sites. Those lack the long-range field of the longest longitudinal optical waves, which may lie higher, or in a gap. Without that field a gap among the optical bands can also close, and a mode in it then isn't listed.", "local_modes": [{"r²SCAN_wavenumber_cm⁻¹": 1253, "degeneracy": 1, "lies": "12% above the host's phonon bands", "motion": "It mainly stretches N#2–B#1.", "shares_of_its_kinetic_energy": {"B#1": 0.57, "N#2": 0.29, "N#3": 0.06}, "moves_for_a_longest_of_1": {"B#1": "0.41 -0.86 -0.32", "N#2": "-0.21 0.60 0.06", "N#3": "-0.09 0.17 0.20", "N#4": "-0.05 0.06 0.03"}, "changes_of_bonds_with_those_moves": {"B#1–N#2": 1.6, "B#1–N#3": -1.05, "B#1–N#4": -0.21}, "direction_of_B#1's_move": "71° from the c axis", "isotopes_in_r²SCAN": [{"change": "¹⁰B in place of ¹¹B at B#1", "wavenumber_cm⁻¹": 1288, "shift_cm⁻¹": 35.5}, {"change": "¹⁵N in place of ¹⁴N at N#2", "wavenumber_cm⁻¹": 1241, "shift_cm⁻¹": -11.5}], "by_method_cm⁻¹": {"r²SCAN": 1253, "HSE06": 1272, "PBEsol": 1254, "RPBE": 1255}, "methods'_range_as_%_of_their_mean": 1.6}, {"r²SCAN_wavenumber_cm⁻¹": 772, "degeneracy": 1, "lies": "in the gap between the host's phonon bands, from 735 to 854 cm⁻¹, but so near them that the longest longitudinal optical waves, which the cell lacks, may reach it", "shares_of_its_kinetic_energy": {"N#6": 0.29, "N#4": 0.16, "B#1": 0.11, "N#3": 0.06, "N#2": 0.04}, "moves_for_a_longest_of_1": {"B#1": "-0.10 0.48 -0.47", "N#2": "-0.09 0.33 0.16", "N#3": "-0.41 0.11 -0.09", "N#4": "0.54 -0.44 -0.26", "Si#5": "-0.04 0.04 -0.05", "N#6": "-0.93 -0.33 0.16"}, "changes_of_bonds_with_those_moves": {"B#1–N#3": -0.19, "B#1–N#4": 0.7, "B#1–Si#5": 0.33}, "isotopes_in_r²SCAN": [{"change": "¹⁰B in place of ¹¹B at B#1", "wavenumber_cm⁻¹": 776, "shift_cm⁻¹": 3.6}], "by_method_cm⁻¹": {"r²SCAN": 772, "HSE06": 778, "PBEsol": 768, "RPBE": 771}, "methods'_range_as_%_of_their_mean": 1.4}], "light_atoms_in_r²SCAN": [{"atom": "B#1", "neighbours_Å": {"N#2": 1.436, "N#3": 1.469, "N#4": 1.569, "Si#5": 2.336}, "principal_axes": [{"axis": "-0.39 0.85 0.37", "force_constant_eV/Å²": 43.4, "own_wavenumber_cm⁻¹": 1036, "quartiles_cm⁻¹": [670, 1250, 1250]}, {"axis": "-0.12 0.35 -0.93", "force_constant_eV/Å²": 27.7, "own_wavenumber_cm⁻¹": 827, "quartiles_cm⁻¹": [570, 840, 1020]}, {"axis": "0.91 0.41 0.03", "force_constant_eV/Å²": 13.8, "own_wavenumber_cm⁻¹": 584, "quartiles_cm⁻¹": [490, 610, 640]}]}], "bonds_by_method_Å": {"mean from B#1 to N#2 and N#3": {"r²SCAN": 1.452, "HSE06": 1.45, "PBEsol": 1.453, "RPBE": 1.454}}, "host_crystal": {"primitive_cell_Å": ["0.0000 0.0000 -2.9061", "3.8027 -6.5865 0.0000", "-7.6055 0.0000 0.0000"], "supercell_matrices": {"84 sites": [[2, 1, 0], [2, -1, -1], [-2, 0, -1]]}}, "run_times": ["r²SCAN relaxation, force constants and local modes, in VASP, in the small cell (84 atoms): 2,646 s on 16 vCPUs (AMD EPYC).", "HSE06 relaxation and displacements, in VASP, in the small cell (84 atoms): 1,628 s on 16 vCPUs (AMD EPYC).", "PBEsol relaxation and displacements, in VASP, in the small cell (84 atoms): 262 s on 16 vCPUs (AMD EPYC).", "RPBE relaxation and displacements, in VASP, in the small cell (84 atoms): 325 s on 16 vCPUs (AMD EPYC).", "r²SCAN single point at another spin, in VASP, in the small cell (84 atoms): 125 s on 16 vCPUs (AMD EPYC)."]}